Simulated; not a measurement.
{"formula": "ZrRu4Si2", "space_group": "Pnma", "property": "orbital make-up of the electronic states", "method": {"name": "r²SCAN, with Löwdin's projections of the states", "program": "our DFT code", "known_error": "In our tests on 61 crystals, our DFT code and VASP agreed within 0.05 eV on a centre and 1 point on a share nine times in ten, but another choice of orbitals often changes a share by 10 to 60% of itself, and typically moves a centre by 0.1 eV, or by 0.3 for an early metal's d and 0.7 for a metal's p."}, "notes": ["Our DFT code projects the states on free atoms' orbitals, made orthogonal by Löwdin's method, and our own script averages over energy, so counts and shares are approximate.", "A shell's centre is the mean energy of the middle 80% of its filled states, over all its element's atoms, and its marks are the means around their 10% and 90% points. Its count includes its share of the bonds, so a formally empty shell has one too.", "Energies are from the Fermi level, and states are counted down to −12 eV, or −17 for Zr 4d and Si 3p. A shell may have gaps between its marks, so its centre is a mean and needn't be a level. Weight in a distant band can pull a mark far out, and the centre too.", "Densities of states are of both spins, and are converged to about 5%, except beside narrow peaks and in dips. Those at the Fermi level are averaged over about 0.1 eV, so beside a steep edge they take in its tail.", "The rest of the states lies in shells that aren't named, such as most elements' outer s, or in no orbital, as between the atoms. Most metals' empty p shells aren't projected on, so their neighbours' counts and shares take in part of that weight."], "caution": "The crystal's structure or ground state is in some doubt; see the notes after the results.", "structure": {"cell": {"a": 16.249, "b": 4.095, "c": 6.029}, "sites": [["Zr", "4c", 0.1398, 0.25, -0.0002], ["Ru", "4c", 0.0703, 0.25, 0.5116], ["Ru", "4c", 0.3145, 0.25, 0.7816], ["Ru", "4c", 0.3136, 0.25, 0.2104], ["Ru", "4c", 0.4634, 0.25, 0.6465], ["Si", "4c", 0.2154, 0.25, 0.4978], ["Si", "4c", 0.4596, 0.25, 0.2483]], "relaxed_in": "r²SCAN", "starting_structure": "a guess, made by putting other elements into another crystal's structure, and relaxing or resizing it with learned potentials"}, "values": {"filled_shells": {"Zr 4d": {"electrons_per_atom": 2.9, "centre_eV": -3.1, "lower_mark_eV": -6.5, "upper_mark_eV": -0.9}, "Ru 4d": {"electrons_per_atom": 7.4, "centre_eV": -3.11, "lower_mark_eV": -5.6, "upper_mark_eV": -1.2}, "Si 3p": {"electrons_per_atom": 2.6, "centre_eV": -4.65, "lower_mark_eV": -6.3, "upper_mark_eV": -2.0}}, "states_at_the_fermi_level_per_eV_per_atom": 0.22, "mean_states_per_eV_per_atom_in_ranges_from_the_fermi_level": {"−1.5 to 0 eV": 0.57, "−0.3 to 0 eV": 0.11, "0 to 0.3 eV": 0.61, "0 to 1.5 eV": 0.68}, "shares_at_the_fermi_level_percent": {"Ru 4d": 84, "Zr 4d": 9, "Si 3p": 4, "the rest": 4}, "states_at_the_fermi_level_per_eV_per_atom_of_its_element": {"Zr 4d": 0.14, "Ru 4d": 0.32, "Si 3p": 0.028}}, "ground_state": {"method": "r²SCAN", "program": "our DFT code", "energy_above_hull_meV_per_atom": 0, "magnetic_order": "none"}, "notes_on_the_results": {"notes": ["Within 1.5 eV of the Fermi level the density of states, per eV and atom and averaged over about 0.1 eV, is highest (1.23) at the lower end of that range. Within 1.5 eV of the Fermi level it is lowest (0.10) at −0.15 eV.", "The remaining notes are on the crystal's structure and ground state.", "Learned potentials relaxed some other structures of this formula and put them higher, and DFT didn't calculate them, so one may still be lower."]}, "run_times": {"this_property": ["Our DFT code, r²SCAN single point with density of states (28 atoms, 162 k-points, 704-point k-mesh for the density of states): 2.9 min on 16 vCPUs (Intel Xeon)."]}}